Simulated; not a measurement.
{"formula": "Sr3BiRhO6", "space_group": "R-3c", "property": "elastic stiffness", "method": {"name": "r²SCAN, from the stresses under strains of about 1% with the atoms relaxed, at 0 K", "program": "dft", "known_error": "In our tests of r²SCAN on semiconductors and insulators without moments, the bulk modulus was typically 6% from the measured one (167 crystals), and the shear modulus 4%, mostly too high (57)."}, "notes": ["The constants are the independent ones, in Voigt's notation, with x along a and y in the plane of a and b.", "The first three moduli are a polycrystal's, as Hill's means of Reuss's and Voigt's bounds, and they give the sound speeds and the Debye temperature. The hydrostatic bulk modulus is a single crystal's, in the limit of zero pressure. The minimum conductivity is Cahill's estimate of what vibrations alone would carry in the same solid fully disordered, at high temperature, and isn't the crystal's.", "An elastically stable crystal can still have unstable vibrations.", "The values leave out spin–orbit coupling.", "The remaining notes are on the crystal's structure and ground state.", "With spin–orbit coupling a gap in r²SCAN is usually too narrow, so it needn't be nearer the real one than the gap without."], "values": {"bulk_modulus_GPa": 113, "shear_modulus_GPa": 56.8, "young_modulus_GPa": 146, "poisson_ratio": 0.29, "elastically_stable": true, "elastic_constants_GPa": {"C11": 170, "C12": 76.3, "C13": 74.7, "C33": 242, "C44": 63.1, "C14": 7.7}, "density_g_per_cm3": 6.92, "hydrostatic_bulk_modulus_GPa": 112, "bulk_modulus_bounds_GPa": [112, 115], "shear_modulus_bounds_GPa": [55.4, 58.3], "universal_anisotropy_index": 0.28, "bulk_over_shear_modulus": 2.0, "young_moduli_along_x_y_z_GPa": [126, 126, 196], "linear_compressibilities_along_x_y_z_per_TPa": [3.46, 3.46, 2.0], "longitudinal_sound_speed_km_per_s": 5.23, "transverse_sound_speed_km_per_s": 2.87, "mean_sound_speed_km_per_s": 3.19, "debye_temperature_K": 389, "minimum_lattice_thermal_conductivity_W_per_m_K": 1.0}, "structure": {"cell": {"a": 9.733, "c": 11.765}, "sites": [["Sr", "18e", 0.3684, 0, 0.25], ["Bi", "6a", 0, 0, 0.25], ["Rh", "6b", 0, 0, 0], ["O", "36f", 0.0241, 0.1824, 0.3946]], "relaxed_in": "r²SCAN", "starting_structure": "a guess, made by putting other elements into another crystal's structure, and relaxing or resizing it with learned potentials"}, "ground_state": {"method": "r²SCAN", "program": "dft", "energy_above_hull_meV_per_atom": 0, "magnetic_order": "none"}, "notes_on_the_results": {"notes": ["The remaining notes are on the crystal's structure and ground state.", "Without spin–orbit coupling, a wide gap in r²SCAN of an oxide of Bi is typically within about 10% of the measured edge of absorption."]}, "run_times": {"this_property": ["r²SCAN relaxation in a fixed cell for the elastic constants, 4 runs (22 atoms, 54 k-points): from 18 s (4 steps) to 22 s (5 steps) on 16 vCPUs (AMD EPYC), summing to 80 s."]}}